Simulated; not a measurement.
{"property": "ideal shear strength", "host": "RuGa", "host_structure": "B2", "load": "shear on (1 1 0) along [0 0 1]", "series": ["Ideal strengths of B2 RuGa", "The ideal strength of B2 crystals in shear on (1 1 0) along [0 0 1]"], "definition": "The crystal's (1 1 0) planes, whose normal is z, are sheared evenly towards [0 0 1], which is x, with its atoms and the other five stresses relaxed. The ideal strength is the first peak of the true stress against the engineering strain, along a path that keeps the cell's periodicity and the symmetry that the load leaves. It is an upper bound for a crystal with no defects, and real ones usually fail far below it.", "method": "r²SCAN, PBEsol and RPBE each relaxed the crystal and followed its own path, in VASP 6.6.1 (a patched build), in a cell of 2 atoms with 5,488 k-points and Methfessel–Paxton smearing of 0.2 eV. All values are from plane waves to 600 eV and the PAW datasets Ru_sv_GW and Ga_h. Stresses were corrected for the basis's Pulay stress. An optimiser of ours relaxed whatever the load's symmetry leaves free, until what was left should change the stress by about 1% or 0.02 GPa, though a point, even the peak, can be some 6% high where the crystal is about to give way. The highest point was then nudged, within that symmetry, and relaxed again more tightly. A fall of under 2% or 0.12 GPa isn't counted as a peak. The peak is the highest calculated point, so its strain can be off by half a step, and its stress can be about 2% low. The runs had no spin. r²SCAN's path was tested near its highest stress, and further back if it was unstable there. The test took the phonons by finite displacements (Phonopy), at the 16 wavevectors of a supercell of 32 atoms with 162 k-points, and long waves in every direction from the elastic constants under that stress. It misses instabilities at other wavevectors, and any that has healed by that strain. Wavevectors are in the conventional cell's reciprocal vectors. There is no spin–orbit coupling, zero-point motion or temperature.", "known_errors": "On the cases calculated so far, the main method missed its check against published measurements, most of them taken from abstracts or at second hand: a crystal's lowest limit in shear differed from the stress at an indenter's first pop-in by 38% (1.9 GPa) at the median of 22 crystals, and was the higher in 12, and the order was right in 83% of the pairs whose measurements differ by over 30%. In a sample of cases, a finer k-mesh with less smearing moved most peaks by under 1%, but several metals' by up to 7%. Where a curve pauses, the mesh can also decide whether that pause counts as the first peak, and so change the value severalfold. Single points in a second code, our DFT code, on the same structures gave most peak stresses within 2%, and all over 1 GPa within 6%. A metal's first slope is less certain than its peak. ", "doubts": ["Some of these results are doubtful; see the notes after them."], "peak_stress_GPa": {"r2SCAN": 11.0, "PBEsol": 11.6, "RPBE": 9.29}, "agreement": "The methods span 2.31 GPa, or 22% of their mean size.", "strain_at_the_peak_percent": {"r2SCAN": 12.9, "PBEsol": 24.5, "RPBE": 24.5}, "how_the_path_ends": {"r2SCAN, PBEsol and RPBE": "The stress passes through a smooth peak."}, "earlier_instability": "In r²SCAN the path becomes unstable at very roughly 8.6% strain and 9.03 GPa, which is 82% of its highest stress, by a soft phonon at q = (0.5, 0.5, 0). The tests place it only between 7.87 and 10.9 GPa. Beyond that the crystal would leave this path. It may fail there, or turn into a less symmetric form that carries more, which wasn't followed.", "peak_stress_over_modulus_under_this_load_r2SCAN": 0.088, "unstrained_crystal": {"space_group": "Pm-3m (221)", "conventional_cell_to_which_the_indices_refer": {"r2SCAN": {"a_ang": 2.999}, "PBEsol": {"a_ang": 2.991}, "RPBE": {"a_ang": 3.048}}, "modulus_under_this_load_from_the_elastic_constants_r2SCAN_GPa": 124, "the_same_from_a_parabola_through_the_path's_first_three_points_r2SCAN_GPa": 125, "structure_r2SCAN": {"cell_ang": [[0.0, 2.12, 2.12], [0.0, -2.12, 2.12], [2.999, 0.0, 0.0]], "atoms_ang": ["Ru 0.000 0.000 0.000", "Ga 1.499 0.000 2.120"]}}, "path_r2SCAN": {"columns": ["strain_percent", "stress_GPa", "energy_meV_per_atom", "volume_change_percent", "strain_along_z_percent", "the_Ru–Ga_bond_that_stretches_most_ang"], "rows": ["0.0 | 0.0 | 0.0 | 0.0 | 0.0 | 2.597", "1.4 | 1.73 | 1.0 | 0.0 | 0.0 | 2.615", "3.5 | 4.24 | 6.3 | 0.1 | 0.2 | 2.644", "7.0 | 7.87 | 24.3 | 0.5 | 0.9 | 2.7", "10.5 | 10.4 | 51.3 | 1.0 | 2.0 | 2.762", "12.2 | 10.9 | 66.9 | 1.4 | 2.7 | 2.796", "12.9 | 11.0 | 73.0 | 1.6 | 3.0 | 2.81", "14.0 | 10.9 | 82.7 | 1.8 | 3.5 | 2.833", "17.5 | 10.4 | 112.7 | 2.8 | 5.0 | 2.907"]}, "tests_of_stability_r2SCAN": {"columns": ["strain_percent", "lowest_phonon", "stiffness_of_the_softest_long_wave_GPa"], "rows": ["7.0 | 1.94 THz at q = (0, 0.5, 0) | 65.8", "12.2 | 3.21i THz at q = (0.5, 0.5, 0) | 17.8"]}, "path_PBEsol_strain_percent_and_stress_GPa": "0.0 0.0; 1.4 1.75; 3.5 4.28; 7.0 7.93; 10.5 10.2; 12.2 10.7; 13.1 10.7; 14.0 10.7; 17.5 11.2; 21.0 11.5; 24.5 11.6; 28.0 11.5; 31.5 11.3", "path_RPBE_strain_percent_and_stress_GPa": "0.0 0.0; 1.4 1.46; 3.5 3.56; 7.0 6.53; 10.5 8.23; 12.2 8.47; 13.1 8.46; 14.0 8.45; 17.5 8.9; 21.0 9.22; 24.5 9.29; 28.0 9.28; 31.5 9.22; 35.0 9.11; 38.5 8.98", "at_the_highest_stress_r2SCAN": {"space_group": "C2/m (12)", "stresses_xx_yy_zz_yz_xz_xy_GPa_tension_positive": [0.0, -0.01, 0.0, 0.0, 11.0, 0.0], "bonds_in_the_cell_with_their_lengths_unstrained_and_here_ang": ["2 Ru–Ga: 2.60 to 2.81", "2 Ru–Ru: 3.00 to 3.04", "2 Ga–Ga: 3.00 to 3.04", "1 Ru–Ru: 3.00 to 2.99", "1 Ga–Ga: 3.00 to 2.99", "4 Ru–Ga: 2.60 to 2.58", "2 Ru–Ga: 2.60 to 2.50"], "structure": {"cell_ang": [[0.274, 2.098, 2.183], [0.274, -2.098, 2.183], [2.99, 0.0, 0.0]], "atoms_ang": ["Ru 0.000 0.000 0.000", "Ga 1.769 0.000 2.183"]}}, "notes_on_the_results": {"doubts": ["r²SCAN gave no further test of stability, so it's less certain than usual where the instability begins. Its run crashed, or ran out of time or memory.", "In RPBE the structure changes abruptly, or the stress dips, just past 12.2% strain and 8.47 GPa, so its highest stress may be another form's.", "The functionals peak at very different strains, so they may not fail in the same way.", "At the highest stress, r²SCAN has a state with moments of up to 0.27 μB that is 1.5 meV an atom lower. On the same structure its stress is about 10.7 GPa, against 11.0 without spin."]}, "run_times": ["r²SCAN relaxation of the crystal, in VASP (2 atoms): 328 s on 16 vCPUs (AMD EPYC).", "r²SCAN relaxations along the path, in VASP, 2 runs (2 atoms): 1,388 to 1,392 s each on 16 vCPUs (AMD EPYC).", "r²SCAN single point at the peak, and a trial of moments, in VASP (2 atoms): 665 s on 16 vCPUs (AMD EPYC).", "r²SCAN phonons and stiffness of the unstrained crystal, in VASP (32 atoms): 2,862 s on 32 vCPUs (AMD EPYC).", "r²SCAN phonons and stiffness of the strained crystal, in VASP, 2 runs (32 atoms): 14,180 to 27,375 s each on 32 vCPUs (AMD EPYC).", "phonons and stiffness of the strained crystal, in VASP, with no result as it passed its time limit: 36,004 s on 32 vCPUs (AMD EPYC).", "PBEsol relaxation of the crystal, in VASP (2 atoms): 34 s on 16 vCPUs (AMD EPYC).", "PBEsol relaxations along the path, in VASP (2 atoms): 1,045 s on 16 vCPUs (AMD EPYC).", "RPBE relaxation of the crystal, in VASP (2 atoms): 28 s on 16 vCPUs (AMD EPYC).", "RPBE relaxations along the path, in VASP (2 atoms): 1,115 s on 16 vCPUs (Intel Xeon)."]}